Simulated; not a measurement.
{"reaction": "OsO4 + Si2H6 → OsO2(SiH3O)2", "what": "[3+2] addition in the gas: the Si–SiH3 bond of Si2H6 splits between two oxo ligands, which reduces the Os.", "about": "One reaction of two uncharged molecules in the gas. The first is a precursor for atomic layer or chemical vapour deposition, a fragment of one or the product of its earlier exchanges, and the other a co-reactant, etchant, by-product or radical that it may meet. Such reactions run where doses overlap, and are only analogues of those on a surface. The reaction was listed by rule, so the same pair may react faster in another way, and its molecules may never have been made. Each is taken as a monomer, though some, such as BH3 and many of Al's, dimerise. Formulas show which atoms are joined, and no multiple bonds.", "method": {"program": "PySCF 2.15.1, in Gaussian basis sets with density fitting. Elements beyond Kr have scalar-relativistic core potentials, and lighter ones no relativity.", "search": "The learned potential OrbMol-v2 searched each molecule's shapes, conformers and spins. It sought the path from random guesses with the bonds half made, and by drawing the free molecules together, and followed each saddle down on both sides. Isomers of one complex are taken to interconvert freely.", "structures": "The lowest few forms of each molecule and the lowest path's saddles were relaxed in ωB97X-D3(BJ), in def2-TZVP with def2-SVP on C and H. So were that path's intermediates, and the reactants' complex and the deepest one where the potential binds them by over 34 kJ/mol, in one whole spin. That functional also gave the harmonic vibrations (by finite differences), the dipoles, the Mayer bond orders and the Hirshfeld charges, whose free atoms are spherical, spin-restricted Hartree–Fock ones.", "energies": "Single points on those structures in def2-TZVPD, with no counterpoise correction. ωB97M-V is the main method, and each molecule has the spin that is lowest in it. Open shells are unrestricted, and so is a singlet saddle, pair's complex or molecule with a partly filled d shell, where ωB97X-D3(BJ) finds that lower. Those states were tested for stability only in that functional, from which the others start. The d⁰ molecules of Cr, Ru and Os were tested too, unless a doubt says otherwise, but are taken as open shells only where all four functionals prefer that by 8 kJ/mol or more, since exact exchange favours it. Other singlet molecules are restricted and untested. r²SCAN has no exact exchange, and usually puts barriers too low. Spin–orbit coupling is left out, but for the levels of free O, OH and halogen atoms, which are from separate first-order PBE0 runs in our DFT code.", "CCSD(T)": "On restricted Hartree–Fock orbitals with a frozen core, in def2-TZVPP, plus MP2's change on going to def2-QZVPP. It isn't extrapolated to a complete basis. Transition metals' outer s and p shells, and the d shells of Ga to Br and In to I, are correlated in these valence bases with no counterpoise correction, which overbinds their saddles and complexes (by up to 26 kJ/mol, or 39%, in a few tests in MP2).", "thermal_terms": "Ideal gases at 1 bar, of rigid rotors with unscaled harmonic vibrations, each in one conformer. The entropy of modes under about 100 cm⁻¹ is damped by Grimme's formula. All the methods share these terms.", "rates": "Transition-state theory from the free reactants over each saddle, with Eckart's tunnelling. That is in series with their meeting, as hard spheres 5 Å across, and with the products' parting, by detailed balance with such a meeting (or for a single product, with its falling apart at kT/h). They're forward rates, in the limit of high pressure, with any complex in a steady state. An error of 10 kJ/mol changes one eightfold at 300 °C. The shared entropies' error can be tenfold too, and isn't in the spread."}, "known_errors": ["Against measurements on small molecules, ωB97M-V missed three of our five marks. Its reaction enthalpies are off by 7 kJ/mol on average (8%) in 27 cases with no transition metal, which passed, and by 20 (24%) in 14 with one, which missed. Its 16 rates of abstraction are off threefold on average, which passed. Its 12 other rates are off twentyfold, and their changes between like cases by 106%, which missed. The worst are its only two of transition metals: Ti(NMe2)4 with NH3 is ten million times too slow, for no known reason, and Fe(CO)4 with H2, which changes spin, 20,000 times too fast. Its 20 activation energies are off by 7 kJ/mol (42%), which missed. In that order CCSD(T), which lacks that Ti case, is off by 6%, 16%, elevenfold, eightfold and 21%. Four more cases have no calculated rate. Nearly all the rates are of silanes and germanes, and none is of Mo, W, Ru, Rh or Ir, nor of an exchange between centres, a silylation, an addition to an oxo or a transfer of O.", "In 47 random cases with a rate, most of them small, a separate search from other random starts gave one over ten times higher in 1 (2%), by 300,000 times, and over ten times lower in 2.", "DFT refines only the potential's lowest saddle for a stage, unless that fails. "], "molecules": {"OsO4": {"spin": "singlet", "charges_e": ["Os +0.97"], "dipole_D": 0.0, "symmetry_number": 12}, "Si2H6": {"spin": "singlet", "reacting_bonds": ["Si–Si 2.33 Å, order 0.95"], "charges_e": ["Si +0.20"], "dipole_D": 0.0, "symmetry_number": 6}, "OsO2(SiH3O)2": {"spin": "singlet", "reacting_bonds": ["Si–O 1.68 Å, order 1.01", "Si–O 1.67 Å, order 1.02"], "charges_e": ["Os +0.80", "Si +0.36", "Si +0.39"], "dipole_D": 1.97, "symmetry_number": 1}}, "the_parted_bond_in_the_product": "Si–Si 4.16 Å, order 0.00", "reaction_enthalpy_at_298_K_kJ_mol": {"ωB97M-V": -319.3, "PW6B95-D3(BJ)": -278.1, "PBE0-D3(BJ)": -252.0, "r²SCAN-D4": -207.4, "CCSD(T)": -258.4, "range": "111.9 kJ/mol, 43% of their mean size", "signs": "agree"}, "of_which_zero_point_kJ_mol": 10.8, "reaction_entropy_at_298_K_J_mol_K": -132.9, "ωB97M-V_reaction_free_energy_at_1_bar_kJ_mol": {"100 °C": -268.7, "200 °C": -253.9, "300 °C": -239.1, "400 °C": -224.3}, "paths": [{"whole_spin": "singlet", "tries": 192, "path": "The lowest found. A lower one may exist.", "stages": [{"saddle_between": "the reactants' complex and the product, by descents in DFT", "imaginary_mode_cm-1": "437i", "enthalpy_over_the_free_reactants_at_298_K_kJ_mol": {"ωB97M-V": 67.8, "PW6B95-D3(BJ)": 53.3, "PBE0-D3(BJ)": 60.8, "r²SCAN-D4": 59.1, "CCSD(T)": 68.4, "range": "15.1 kJ/mol, 24% of their mean size", "signs": "agree"}, "of_which_zero_point_kJ_mol": 6.4, "entropy_at_298_K_J_mol_K": -156.4, "parting": ["Si–Si 2.43 Å, order 0.71"], "forming": ["Si–O 2.30 Å, order 0.29", "Si–O 2.30 Å, order 0.29"], "charge_on_the_first_reactants_atoms_e": -0.03, "structure_Å": "Os 0.00 0.00 0.00; O -0.56 1.55 0.55; O 1.08 0.16 -1.28; O 0.82 -0.34 1.49; O -1.28 -1.06 -0.24; Si 0.96 2.41 2.04; H 1.78 2.52 3.29; H 0.21 3.68 1.92; H 1.93 2.21 0.94; Si -0.28 0.69 3.22; H -1.46 -0.05 2.71; H -0.83 1.82 4.05; H 0.57 -0.12 4.11"}]}], "rates": {"°C": [100, 200, 300, 400], "log10_rate_constant_cm3_per_molecule_and_s": {"ωB97M-V": [-24.0, -21.9, -20.4, -19.4], "PW6B95-D3(BJ)": [-22.0, -20.3, -19.1, -18.3], "PBE0-D3(BJ)": [-23.1, -21.1, -19.8, -18.8], "r²SCAN-D4": [-22.8, -20.9, -19.6, -18.7], "CCSD(T)": [-24.1, -21.9, -20.5, -19.4], "range": [2.1, 1.6, 1.4, 1.1]}, "ωB97M-V_log10_chance_per_collision": [-14.5, -12.4, -11.0, -10.0], "ωB97M-V_limited_at_300_°C_by": "a saddle", "ωB97M-V_tunnelling_factor_at_the_highest_saddle": [1.1, 1.1, 1.1, 1.0]}, "doubts": ["A single product has to lose its energy in collisions, so at a reactor's low pressure the rate can be far lower, or the product may fall apart in another way."], "run_times": ["search over shapes, conformers and spins, with the learned potential OrbMol-v2, 3 runs (5 to 13 atoms): 16 to 89 s each on 4 vCPUs (AMD EPYC, Intel Xeon).", "ωB97X-D3(BJ) relaxations and vibrations, and single points in four functionals, in PySCF, 3 runs (5 to 13 atoms): 267 to 2,738 s each on 8 vCPUs (AMD EPYC, Intel Xeon).", "ωB97X-D3(BJ) relaxations and vibrations, and single points in four functionals, in PySCF (8 atoms): 60 s on 4 vCPUs (AMD EPYC).", "search for a reaction's path, with the learned potential OrbMol-v2, 2 runs (13 atoms): 232 to 262 s each on 16 vCPUs (Intel Xeon).", "ωB97X-D3(BJ) saddle search and vibrations, and single points in four functionals, in PySCF (13 atoms): 2,277 s on 8 vCPUs (Intel Xeon).", "CCSD(T) in a triple-zeta basis, and MP2 in that and a quadruple-zeta one, in PySCF, 2 runs (13 atoms): 1,954 to 2,018 s each on 16 vCPUs (AMD EPYC).", "CCSD(T) in a triple-zeta basis, and MP2 in that and a quadruple-zeta one, in PySCF (5 atoms): 226 s on 8 vCPUs (Intel Xeon).", "CCSD(T) in a triple-zeta basis, and MP2 in that and a quadruple-zeta one, in PySCF (8 atoms): 59 s on 4 vCPUs (AMD EPYC)."]}